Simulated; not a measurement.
{"material": "Pm-3m YPt₃(100) on Fd-3m CoAl₂O₄(100)", "family": "metals on semiconductors and insulators", "design": {"substrate": "CoAl2O4", "film": "YPt3", "fit": 1}, "method": "One abrupt interface between two stoichiometric slabs in vacuum, at 0 K, with the film strained to the substrate. Indices are on the axes of each space group's standard setting. Each crystal was relaxed beforehand in r²SCAN+rVV10 in VASP. The learned potential PET-MAD ranked its faces and endings, and with D3 chose the arrangement, and but for magnetic metals and some other magnets set the film's thinning and inner displacements and each slab's far face, which DFT holds as they are. r²SCAN+rVV10 in our DFT code (PAW, 480 eV, dipole correction) relaxed up to 6 Å on each side of the interface, and the same atoms of each slab alone, for up to three pairs of endings. The values are those of the pair with the highest work of separation less the cost of its two cuts, which is the potential's less what the bare slabs gain in DFT. Band edges are those of the unstrained bulk crystals in HSE06, plus any spin–orbit shift from r²SCAN in VASP, lined up by the atoms' potentials in each slab's middle, and followed to the interface along any field there.", "check_against_measurements": {"summary": "The barriers were compared with published measurements on 249 pairs, whatever face was measured and with a pair's two barriers related by its measured gap, and were 0.45 eV off for electrons and 0.53 for holes (root mean square), with the largest misses on wide gaps. Their differences between two substrates under one metal beat predicting none, though for electrons only narrowly without the gaps of over 5 eV, but those between two metals on one substrate didn't: they were 0.44 eV off against 0.38, though 70% of those measured at 0.2 eV or more had the right sign. The works were compared with those of 62 pairs, mostly from liquid drops on ceramics or glass and then raised by 28% (the median by which the solid metals' calculated surface energies exceed their liquids' measured surface tensions), and were 0.76 J/m² too high on average, most of all on nitrides, SiC and diamond, and their differences were worse than predicting none (1.04 against 0.54 J/m²). The dipole is unchecked. Where two metals' barriers were calculated to differ by 0.65 eV or more, the measured difference was typically a third of that, so a ranking of metals is the calculation's, and may not hold in real contacts. The 25 electron barriers that were calculated at 0.6 eV or less, with 1.5 eV or more for holes, were 0.5 eV too low on average. About a fifth of the library was added after this comparison: most of its magnets, ordered alloys and semimetals, every crystal of over 24 atoms, and those with Pr, Nd or a noble gas. Eleven electron barriers with those metals, seven of them Cr's, were then 0.77 eV off, or 0.43 without Cr on BN, which was 2.2 eV too low. Three more were stopped unfinished.", "properties": {"electron barrier": {"bar": "missed, with an error in a change of substrate of 0.63 eV, against a bar of 0.40 and 1.31 for predicting no change", "least_change_taken_as_resolved": "0.65 eV"}, "hole barrier": {"bar": "missed, with an error in a change of substrate of 0.80 eV, against a bar of 0.40 and 1.71 for predicting no change", "least_change_taken_as_resolved": "0.8 eV"}}, "failed": {"a barrier's change between two metals on one substrate": "an error of 0.44 eV, against a bar of 0.40 and 0.38 for predicting no change", "work of separation": "an error in a change of 1.04 J/m², against a bar of 0.45 and 0.54 for predicting no change"}}, "known_limit": "Against measurements of liquid metals on crystals with a gap, this method's works of separation did worse than predicting no change. They are those of ideal, clean faces, and can be many times the measured ones, above all on diamond, SiC and nitrides. Our DFT code often warns that a k-mesh, which is shifted off Γ, lacks the crystal's symmetry. For 107 bulk crystals with that warning, the HSE06 gaps were within 0.1 eV of VASP's. Its effect on the slabs is untested.", "warnings": ["HSE06 can miss a magnet's gap by over 1 eV. It makes those of iron(III)'s and chromium(III)'s oxides too wide, and those of manganese(II)'s compounds too narrow.", "Nothing tests how far the two crystals would react in time, or whether this interface could be grown. Other faces, endings or oxygen contents can give very different values."], "caution": "Some of these results are doubtful; see the notes after them.", "substrate": {"formula": "CoAl2O4", "space_group": "Fd-3m", "lattice_lengths_A": [8.068, 8.068, 8.068], "face": "(100)", "cells_in_the_ending": 1, "outer_planes_before_relaxing": "AlO₂, Co at 1.1 Å, Al₂O₄ at 2.1 Å (the cut goes through a plane of Al₂O₄, and leaves it partly filled, with AlO₂)", "on_the_relaxed_bare_face": "each element's outermost atom lies at a depth of 0.0 Å for O, 0.6 Å for Al and 1.3 Å for Co", "space_group_note": "The group is that without the spins. The cell was relaxed in a magnetic order of lower symmetry.", "hse06_gap_eV": 5.09, "r2scan_rvv10_gap_without_spin_orbit_coupling_eV": 2.26, "spin_orbit_coupling_included": false, "bare_ionisation_energy_eV": 7.98, "bare_electron_affinity_eV": 2.89}, "film": {"formula": "YPt3", "space_group": "Pm-3m", "lattice_lengths_A": [4.088, 4.088, 4.088], "face": "(100)", "cells_in_the_ending": 1, "outer_planes_before_relaxing": "YPt, Pt₂ at 2.0 Å", "on_the_relaxed_bare_face": "each element's outermost atom lies at a depth of 0.0 Å for Y and 0.3 Å for Pt", "note": "The lattice lengths are the unstrained crystal's, and the bare levels the strained film's.", "bare_work_function_eV": 4.0}, "fit": "2 cells of YPt₃(100) on 1 of CoAl₂O₄(100), with [01-1] along [011], in 32.5 Å² and 87 atoms; the film is strained by −1.3% and −1.3% in the plane and +1.4% along its normal", "values": {"electron_barrier_eV": 3.1, "hole_barrier_eV": 1.99, "work_of_separation_J_per_m2": 2.51, "shortest_distance_across_A": 2.1, "interface_dipole_eV": -1.99}, "standard_errors": {"work_of_separation_J_per_m2": 0.1, "electron_barrier_eV": 0.65, "hole_barrier_eV": 0.65, "interface_dipole_eV": 0.7, "shortest_distance_across_A": 0.04}, "definitions": {"electron_barrier_eV": "The substrate's conduction edge less the Fermi level.", "hole_barrier_eV": "The Fermi level less the substrate's valence edge.", "work_of_separation_J_per_m2": "The energy to part the interface into two relaxed slabs, with the film still strained.", "shortest_distance_across_A": "The shortest distance between an atom of the substrate and one of the film.", "interface_dipole_eV": "How far joining raises the film's levels against the substrate's, from where a common vacuum level puts them.", "standard_errors": "Rough allowances for tied endings, a field in a slab, charge in r²SCAN's bands or a semimetal's gap on the k-mesh. They aren't statistical, and leave out the method's own error."}, "search": ["the learned potential PET-MAD, with D3's dispersion, relaxed 32 placings of 4 pairs of endings, and has a work of separation of 2.50 J/m² for this one", "CoAl₂O₄ ends, before relaxing and in one cell of its face, in AlO₂, Co at 1.1 Å, Al₂O₄ at 2.1 Å (the cut goes through a plane of Al₂O₄, and leaves it partly filled, with AlO₂)", "YPt₃ ends, before relaxing and in one cell of its face, in YPt, Pt₂ at 2.0 Å", "the potential has no spin, and was given Zn in place of Co"], "other_endings": ["in the same DFT with CoAl₂O₄ ending in another arrangement of the same planes, which ranks 0.19 J/m² behind: electron barrier 1.80 eV, hole barrier 3.29 eV, dipole −0.60 eV and work of separation 2.31 J/m², with a bare ionisation energy of 7.89 eV for CoAl₂O₄ and Y–O nearest across (its joined cell's furthest atom, of O, moved 0.93 Å; less sure, for a rearranged bare slab)", "in the same DFT with YPt₃ ending in Pt₂, YPt at 2.0 Å, which ranks 0.79 J/m² behind: electron barrier 3.01 eV, hole barrier 2.07 eV, dipole −0.53 eV and work of separation 1.72 J/m², with a bare work function of 5.38 eV for YPt₃ and Pt–O nearest across (its joined cell's furthest atom, of Pt, moved 0.67 Å)", "another pair of endings ties with the first, in this ranking or in the potential's alone, so its values could have come first"], "bonding": "shortest distance across 2.10 Å (Y–O, the film's atom first); contacts within 1.17 times their covalent radii and 0.7 Å of both atoms' shortest: Y–O 6.1 per nm² at 2.10–2.12 Å, Pt–Al 3.1 per nm² at 2.62 Å, Pt–Co 3.1 per nm² at 2.86 Å", "magnetism": ["bulk CoAl₂O₄ is antiferromagnetic, with 2.6 µB on Co, which came lowest from 2 collinear starts in VASP's r²SCAN before it was relaxed, by 16 meV for each magnetic atom; longer and non-collinear orders weren't tried, and the real crystal's may differ", "in our DFT code's spheres, which differ from VASP's, its magnetic atoms nearest the interface have 2.4 µB on Co, against 2.4 µB on Co at the bare face; inside the slab they have 2.4 µB on Co", "CoAl₂O₄'s cells are counted as magnetic ones, and its slab's moments needn't cancel", "with spins started as in the bulk, the joined cell has 2.9 µB, and its parts 3.0"], "moments_of_the_structures_atoms_bohr_magnetons": [0.11, 0.0, 0.01, 2.35, -0.05, -0.06, -0.0, -0.0, 0.05, 0.07, -2.4, 0.06, 0.05, 0.0, 0.0, -0.06, -0.06, 2.42, -0.06, -0.06, 0.0, 0.0, 0.06, 0.06, -2.42, 0.06, 0.06, 0.0, 0.0, -0.06, -0.06, 2.42, -0.06, -0.06, -0.0, 0.0, 0.06, 0.06, -2.42, 0.06, 0.06, 0.0, 0.0, -0.06, -0.06, 2.43, -0.06, -0.06, -0.0, -0.0, 0.05, 0.06, -2.39, 0.06, 0.06, -0.0, -0.0, -0.05, -0.07, 2.37, 0.0, 0.0, 0.05, 0.0, 0.0, -0.0, 0.0, -0.0, 0.0, -0.0, 0.0, 0.0, 0.01, -0.0, 0.0, -0.0, 0.0, -0.0, -0.0, 0.0, 0.0, -0.0, 0.0, 0.01, 0.01, -0.0, 0.05], "structure": {"cell_A": [[5.705, 0.0, 0.0], [0.0, 5.705, 0.0], [0.0, 0.0, 44.8]], "symbols": "O Al O Co O O Al Al O O Co O O Al Al O O Co O O Al Al O O Co O O Al Al O O Co O O Al Al O O Co O O Al Al O O Co O O Al Al O O Co O O Al Al O O Co O Al O Pt Pt Y Pt Pt Pt Y Pt Pt Pt Y Pt Pt Pt Y Pt Pt Pt Y Pt Pt Pt Y Pt", "substrate_atoms": 63, "positions_from_the_learned_potential_A": [[1.22, 5.29, 6.94], [5.59, 4.46, 7.52], [4.21, 3.5, 7.43], [2.37, 5.66, 8.33], [0.08, 4.18, 9.3], [5.66, 1.71, 9.24], [1.32, 2.84, 9.58], [4.19, 2.88, 9.16], [2.76, 1.58, 9.36], [2.74, 4.11, 9.52], [5.69, 0.15, 10.36], [4.08, 2.84, 11.23], [1.58, 2.82, 11.37], [2.86, 4.28, 11.39], [2.87, 1.42, 11.39], [1.58, 0.01, 11.49], [4.12, 0.0, 11.48], [5.63, 2.85, 12.4], [2.85, 1.26, 13.28], [2.85, 4.44, 13.28], [4.28, 5.7, 13.4], [1.43, 5.7, 13.4], [0.0, 4.44, 13.51], [0.0, 1.26, 13.51], [2.85, 2.85, 14.41], [1.26, 5.7, 15.3], [4.44, 5.7, 15.3], [-0.0, 1.43, 15.42], [-0.0, 4.28, 15.42], [4.44, 2.85, 15.53], [1.26, 2.85, 15.53], [2.85, 5.7, 16.42], [5.7, 4.12, 17.32], [5.7, 1.59, 17.32], [1.43, 2.85, 17.43], [4.28, 2.85, 17.43], [2.85, 1.59, 17.55], [2.85, 4.12, 17.55], [-0.0, 5.7, 18.44], [4.12, 2.85, 19.33], [1.59, 2.85, 19.33], [2.85, 4.28, 19.45], [2.85, 1.43, 19.45], [1.59, 5.7, 19.57], [4.12, 5.7, 19.57], [0.0, 2.8, 20.44], [2.85, 1.27, 21.36], [2.85, 4.44, 21.34], [4.27, 0.01, 21.48], [1.44, 5.7, 21.47], [0.0, 4.44, 21.5], [0.02, 1.23, 21.6], [2.74, 2.87, 22.46], [1.28, 5.63, 23.45], [4.44, 5.62, 23.38], [0.07, 1.38, 23.54], [5.69, 4.19, 23.3], [4.39, 2.8, 23.53], [1.17, 2.86, 23.56], [2.87, 5.67, 24.73], [5.41, 1.46, 25.35], [3.92, 2.43, 25.25], [3.4, 4.04, 25.64], [1.12, 5.27, 37.86], [3.97, 5.27, 37.85], [5.4, 0.99, 35.87], [5.4, 3.85, 35.85], [1.12, 5.27, 33.79], [3.97, 5.27, 33.79], [5.38, 1.0, 31.74], [5.4, 3.85, 31.75], [1.14, 5.3, 29.71], [3.96, 5.33, 29.63], [5.67, 0.94, 27.37], [5.43, 3.83, 27.88], [3.97, 2.42, 37.86], [1.12, 2.42, 37.85], [2.54, 3.85, 35.87], [2.54, 0.99, 35.85], [3.97, 2.42, 33.79], [1.12, 2.42, 33.79], [2.57, 3.84, 31.72], [2.53, 0.99, 31.73], [3.96, 2.38, 29.62], [1.16, 2.38, 29.66], [2.5, 3.96, 27.54], [2.81, 1.15, 27.28]], "relaxed_positions_A": [[1.22, 5.29, 6.94], [5.59, 4.46, 7.52], [4.21, 3.5, 7.43], [2.37, 5.66, 8.33], [0.08, 4.18, 9.3], [5.66, 1.71, 9.24], [1.32, 2.84, 9.58], [4.19, 2.88, 9.16], [2.76, 1.58, 9.36], [2.74, 4.11, 9.52], [5.69, 0.15, 10.36], [4.08, 2.84, 11.23], [1.58, 2.82, 11.37], [2.86, 4.28, 11.39], [2.87, 1.42, 11.39], [1.58, 0.01, 11.49], [4.12, 0.0, 11.48], [5.63, 2.85, 12.4], [2.85, 1.26, 13.28], [2.85, 4.44, 13.28], [4.28, 5.7, 13.4], [1.43, 5.7, 13.4], [0.0, 4.44, 13.51], [0.0, 1.26, 13.51], [2.85, 2.85, 14.41], [1.26, 5.7, 15.3], [4.44, 5.7, 15.3], [0.0, 1.43, 15.42], [0.0, 4.28, 15.42], [4.44, 2.85, 15.53], [1.26, 2.85, 15.53], [2.85, 5.7, 16.42], [5.7, 4.12, 17.32], [5.7, 1.59, 17.32], [1.43, 2.85, 17.43], [4.28, 2.85, 17.43], [2.85, 1.59, 17.55], [2.85, 4.12, 17.55], [0.0, 5.7, 18.44], [4.12, 2.85, 19.33], [1.59, 2.85, 19.33], [2.85, 4.28, 19.45], [2.85, 1.43, 19.45], [1.59, 5.7, 19.57], [4.12, 5.7, 19.57], [0.0, 2.79, 20.46], [2.85, 1.26, 21.36], [2.85, 4.44, 21.34], [4.27, 0.01, 21.48], [1.44, 5.7, 21.47], [-0.0, 4.44, 21.52], [0.02, 1.22, 21.62], [2.74, 2.86, 22.48], [1.28, 5.63, 23.46], [4.43, 5.61, 23.39], [0.06, 1.38, 23.56], [5.68, 4.19, 23.33], [4.4, 2.79, 23.53], [1.17, 2.86, 23.56], [2.87, 5.62, 24.7], [5.41, 1.46, 25.35], [3.88, 2.38, 25.25], [3.46, 4.04, 25.63], [1.13, 5.29, 37.86], [3.98, 5.29, 37.86], [5.4, 1.01, 35.87], [5.4, 3.86, 35.85], [1.12, 5.28, 33.8], [3.98, 5.28, 33.8], [5.39, 1.02, 31.74], [5.41, 3.86, 31.74], [1.15, 5.32, 29.69], [3.96, 5.34, 29.64], [5.65, 0.96, 27.38], [5.44, 3.85, 27.86], [3.98, 2.43, 37.86], [1.13, 2.43, 37.86], [2.55, 3.86, 35.87], [2.55, 1.01, 35.85], [3.98, 2.43, 33.8], [1.12, 2.43, 33.8], [2.57, 3.85, 31.72], [2.54, 1.0, 31.75], [3.96, 2.39, 29.62], [1.16, 2.39, 29.67], [2.52, 3.96, 27.54], [2.79, 1.14, 27.28]], "largest_force_eV_per_A": 0.035}, "notes_on_the_results": {"warnings": ["CoAl₂O₄'s bare levels, and so the dipole, are those of its partly filled plane, and may be far from a real surface's. So may the line-up, where the crystals hardly bond."]}, "run_times": ["structure search with the learned potential PET-MAD and D3 (87 atoms): 259 s on 16 vCPUs (AMD EPYC).", "r²SCAN+rVV10 potentials and edges of a bulk crystal in our DFT code (14 atoms): 10 s on 16 vCPUs (AMD EPYC).", "HSE06 band edges of a bulk crystal in our DFT code (14 atoms): 35 s on 16 vCPUs (AMD EPYC).", "r²SCAN+rVV10 relaxation of a slab in our DFT code, 7 runs (24 to 87 atoms): 22 to 1,237 s each on 16 vCPUs (AMD EPYC, Intel Xeon).", "r²SCAN+rVV10 single point of a slab in our DFT code, 7 runs (24 to 87 atoms): 15 to 1,207 s each on 16 vCPUs (AMD EPYC, Intel Xeon)."]}